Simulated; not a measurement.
{"title": "Ordered monolayers of R–OH (R = butyl) on bare Mo(110)", "method": "Plane-wave PAW DFT in VASP 6.6.1, at 0 K with no vibrations. rev-vdW-DF2 relaxed the structures, and r²SCAN+rVV10, optB88-vdW and BEEF-vdW are single points on those. The three vdW-DFs use VASP's recommended PAW datasets at 500 eV, and r²SCAN+rVV10 harder ones at 600 eV. The single points have real-space projectors, a dipole correction and on a metal a finer mesh of k-points than the relaxations. Smearing is Gaussian, of 0.15 eV on a metal and otherwise 0.03, and energies are extrapolated to none. At each density, rigid molecules with extended chains were packed from random starts, the learned potential PET-MAD-S with D3 relaxed and varied the best of those, and DFT relaxed the lowest few. The free molecule is the lowest of up to four conformers, with its chain extended.", "known_errors": "This kind of calculation missed our marks against measured monolayers, each of which was compared at its measured density, or else at the one with the lowest energy per molecule. For 33 layers the change of work function was off by 0.5 to 0.6 eV (69 to 87%, by the functional), mostly too negative, which is about as poor as guessing one value. Only 8 of those were measured from a clean face, and there rev-vdW-DF2 was off by 0.4 eV (56%). The tilts of 22 were off by 23° (109%), mostly too large. The thicknesses of 13 were off by 18%, and the densities of 18 by 19%, both mostly too small. The energies are unchecked. A second, harder search of 55 random layers found a packing over 0.1 eV lower for 3 of them, by up to 0.3 eV (16%). It moved their changes of work function, which depend strongly on the packing, by about 0.14 eV (12%) on average, and by up to 1.6 eV. Finer k-points moved 16 layers' energies by at most 0.02 eV (0.3% on average). The layer is a perfect crystal with at most three molecules in its cell, on a flat face. So small a cell can space the heads unevenly, which overstates a layer's crowding. A real layer has disordered chains, domains and pinholes, and may rebuild the face, as thiolates do on Cu, Ag and Au by binding adatoms. The search started from the stated form of the head, with acidic protons free to move, so another form may be lower. No barrier to forming the layer, or to its falling apart, was calculated. The energies leave out the entropy that a gas loses on binding, and any solvent, so they don't by themselves say which density forms. ", "face": {"name": "bare Mo(110)", "made": "The slab was cut from the bulk crystal, with 4 atomic layers. The lowest 2 are held at the bulk's places. It keeps the lattice constants of r²SCAN+rVV10, and was relaxed again in each layer's own cell."}, "molecule": {"formula": "C₄H₁₀O", "smiles": "OCCCC", "R": "butyl"}, "equation": "R–OH → RO* + ½ H₂", "notation": "* marks what is on the face, and a negative energy is downhill from the clean face and the gas. A tilt is from the face's normal, and the thickness runs from the clean face's highest atom to each molecule's highest, both other than H, and is averaged over the cell's molecules. The change of work function is that of the vacuum level over the face, against that under the slab.", "layers": [{"molecules_per_nm²": 4.77, "area_per_molecule_Å²": 21.0, "molecules_in_the_cell": 1, "k_points": "9×10", "energy_of_the_equation_per_molecule_eV": {"rev-vdW-DF2": -1.88, "r²SCAN+rVV10": -1.97, "optB88-vdW": -2.04, "BEEF-vdW": -1.52}, "energy_per_area_in_rev-vdW-DF2_eV_per_nm²": -8.9, "change_of_work_function_eV": {"rev-vdW-DF2": -2.12, "r²SCAN+rVV10": -2.19, "optB88-vdW": -2.09, "BEEF-vdW": -2.01}, "work_function_of_the_clean_slab_eV": {"rev-vdW-DF2": 4.85, "r²SCAN+rVV10": 4.76, "optB88-vdW": 4.85, "BEEF-vdW": 4.79}, "tilt_of_each_tail_degrees": [40], "thickness_Å": 5.7, "gauche_bonds_within_the_cell's_tails": 0, "each_molecule's_bonds_to_the_face_Å": ["O–Mo 2.13, O–Mo 2.23, O–Mo 2.27"], "packings_relaxed_with_the_potential": 52, "DFT's_other_packings_above_it_eV_per_molecule": [0.0, 0.17]}, {"molecules_per_nm²": 4.09, "area_per_molecule_Å²": 24.5, "molecules_in_the_cell": 2, "k_points": "6×7", "energy_of_the_equation_per_molecule_eV": {"rev-vdW-DF2": -1.96, "r²SCAN+rVV10": -2.06, "optB88-vdW": -2.12, "BEEF-vdW": -1.61}, "energy_per_area_in_rev-vdW-DF2_eV_per_nm²": -8.0, "change_of_work_function_eV": {"rev-vdW-DF2": -1.97, "r²SCAN+rVV10": -2.05, "optB88-vdW": -1.95, "BEEF-vdW": -1.85}, "work_function_of_the_clean_slab_eV": {"rev-vdW-DF2": 4.85, "r²SCAN+rVV10": 4.77, "optB88-vdW": 4.85, "BEEF-vdW": 4.8}, "tilt_of_each_tail_degrees": [41, 47], "thickness_Å": 5.5, "gauche_bonds_within_the_cell's_tails": 0, "each_molecule's_bonds_to_the_face_Å": ["O–Mo 2.12, O–Mo 2.22, O–Mo 2.27", "O–Mo 2.14, O–Mo 2.22, O–Mo 2.28"], "packings_relaxed_with_the_potential": 76, "DFT's_other_packings_above_it_eV_per_molecule": [0.06, 0.09]}, {"molecules_per_nm²": 3.58, "area_per_molecule_Å²": 28.0, "molecules_in_the_cell": 1, "k_points": "8×8", "energy_of_the_equation_per_molecule_eV": {"rev-vdW-DF2": -2.02, "r²SCAN+rVV10": -2.11, "optB88-vdW": -2.19, "BEEF-vdW": -1.65}, "energy_per_area_in_rev-vdW-DF2_eV_per_nm²": -7.2, "change_of_work_function_eV": {"rev-vdW-DF2": -1.68, "r²SCAN+rVV10": -1.76, "optB88-vdW": -1.67, "BEEF-vdW": -1.58}, "work_function_of_the_clean_slab_eV": {"rev-vdW-DF2": 4.84, "r²SCAN+rVV10": 4.76, "optB88-vdW": 4.86, "BEEF-vdW": 4.79}, "tilt_of_each_tail_degrees": [61], "thickness_Å": 4.9, "gauche_bonds_within_the_cell's_tails": 0, "each_molecule's_bonds_to_the_face_Å": ["O–Mo 2.13, O–Mo 2.23, O–Mo 2.25"], "packings_relaxed_with_the_potential": 62, "DFT's_other_packings_above_it_eV_per_molecule": [0.04, 0.15]}], "between_the_densities": {"molecules_per_nm²_with_the_lowest_energy_per_molecule": {"rev-vdW-DF2": 3.58, "r²SCAN+rVV10": 3.58, "optB88-vdW": 3.58, "BEEF-vdW": 3.58}, "one_density_is_within_0.05_eV_of_the_lowest_in_every_method": true, "energy_of_each_added_molecule_eV": {"from 3.58 to 4.09 per nm²": {"rev-vdW-DF2": -1.5, "r²SCAN+rVV10": -1.7, "optB88-vdW": -1.7, "BEEF-vdW": -1.3}, "from 4.09 to 4.77 per nm²": {"rev-vdW-DF2": -1.4, "r²SCAN+rVV10": -1.5, "optB88-vdW": -1.6, "BEEF-vdW": -1.0}}, "note": "An added molecule's energy is a small difference between two layers, which magnifies their errors several times."}, "structure_of_one_layer": {"molecules_per_nm²": 4.77, "cell_Å": [[0.908, 5.134, 0.0], [-3.63, 2.567, 0.0], [0.0, 0.0, 30.0]], "atoms_Å": ["Mo -2.72 3.85 1.00 held", "Mo -1.82 5.13 3.22 held", "Mo -1.83 1.29 5.45", "Mo -0.93 2.61 7.63", "Mo 0.00 3.85 1.00 held", "Mo 0.00 0.00 3.22 held", "Mo -2.73 3.86 5.46", "Mo -1.82 5.15 7.59", "Mo -1.82 1.28 1.00 held", "Mo -0.91 2.57 3.22 held", "Mo -0.01 3.85 5.45", "Mo -0.05 0.02 7.64", "O -3.98 0.86 9.08", "C -3.94 0.65 10.51", "C -2.69 1.23 11.14", "C -2.62 0.93 12.64", "C -1.39 1.53 13.31", "H -4.00 -0.44 10.68", "H -4.85 1.11 10.94", "H -1.80 0.83 10.62", "H -2.67 2.33 10.96", "H -3.53 1.30 13.14", "H -2.62 -0.17 12.79", "H -0.46 1.14 12.87", "H -1.36 1.30 14.39", "H -1.37 2.62 13.20"]}, "run_times": ["rev-vdW-DF2 relaxation of a molecule in VASP, with the learned potential PET-MAD-S choosing the steps, 2 runs (15 atoms): 256 to 331 s each on 32 vCPUs (AMD EPYC).", "single points of a molecule in VASP, in rev-vdW-DF2, optB88-vdW, BEEF-vdW (15 atoms): 272 s on 32 vCPUs (AMD EPYC).", "single points of a molecule in VASP, in r²SCAN+rVV10 (15 atoms): 201 s on 32 vCPUs (AMD EPYC).", "rev-vdW-DF2 relaxation of a molecule in VASP, with the learned potential PET-MAD-S choosing the steps (2 atoms): 160 s on 8 vCPUs (AMD EPYC).", "single points of a molecule in VASP, in rev-vdW-DF2, optB88-vdW, BEEF-vdW (2 atoms): 206 s on 8 vCPUs (AMD EPYC).", "single points of a molecule in VASP, in r²SCAN+rVV10 (2 atoms): 183 s on 8 vCPUs (AMD EPYC).", "search over packings with the learned potential PET-MAD-S and D3, 2 runs (26 to 30 atoms): 148 to 171 s each on 16 vCPUs (AMD EPYC).", "rev-vdW-DF2 relaxation in VASP, with the learned potential PET-MAD-S choosing the steps, 15 runs (12 to 30 atoms): 508 to 1,969 s each on 16 vCPUs (AMD EPYC, Intel Xeon).", "single points in VASP, in rev-vdW-DF2, optB88-vdW, BEEF-vdW, 10 runs (12 to 30 atoms): 1,365 to 4,152 s each on 16 vCPUs (AMD EPYC, Intel Xeon).", "single points in VASP, in r²SCAN+rVV10, 6 runs (12 to 56 atoms): 1,346 to 4,717 s each on 32 vCPUs (AMD EPYC, Intel Xeon).", "single points in VASP, in rev-vdW-DF2, with spin, 2 runs (26 to 30 atoms): 606 to 700 s each on 16 vCPUs (AMD EPYC, Intel Xeon).", "search over packings with the learned potential PET-MAD-S and D3 (56 atoms): 293 s on 32 vCPUs (AMD EPYC).", "rev-vdW-DF2 relaxation in VASP, with the learned potential PET-MAD-S choosing the steps, 3 runs (56 atoms): 1,465 to 2,712 s each on 32 vCPUs (AMD EPYC).", "single points in VASP, in rev-vdW-DF2, optB88-vdW, BEEF-vdW, 2 runs (56 atoms): 2,611 to 2,829 s each on 32 vCPUs (AMD EPYC).", "single points in VASP, in rev-vdW-DF2, with spin (56 atoms): 612 s on 32 vCPUs (AMD EPYC)."]}